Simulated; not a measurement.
{"series": "Adsorption of Br2 on the metals, nitrides and oxides that meet in selective deposition", "what_changes": "the surface", "about": "These values are gathered from the members' own records, and the series may have further members that aren't given here. A pair of members is compared in the methods that have both. The methods disagree on it if two put it in opposite orders, each by more than any stated margin, and it's otherwise too close to tell if one is within that margin. Signs are counted likewise. A percentage is null where the mean size is within the margin. Agreement between methods doesn't show that they're right.", "quantities": [{"quantity": "adsorption energy, in eV", "methods_and_checks": ["Plane-wave PAW DFT, with one adsorbate in a periodic slab's cell. A learned potential proposed the poses, r²SCAN+rVV10 relaxed the best, and the other functionals took its lowest structure, which they relaxed again on metals and left as it was elsewhere, so another form may be lower in them. Each value is for the lowest structure found in which the adsorbate stays whole, counted from the clean slab and the free adsorbate, and is negative for binding. A member that reacted in every start, or in effect in its lowest structure, is missing. Reactions weren't searched for and no barrier was calculated, so a member with no remark on a lower product may be only metastable too. Members can also differ in their cell, as each one's coverage shows, and unlike surfaces in their slab's thickness and in how fully they're ended."], "members": [{"member": "Si(100)-(2×1), with one H on each dimer atom", "note": "0.8 per nm²; Br partly bonded to the surface's H at 2.09 Å; the search also met a lower product of a reaction, at -2.86 eV in r²SCAN+rVV10; its class is unchecked against measurements", "r²SCAN+rVV10": -0.36, "rev-vdW-DF2": -0.39, "RPBE-D3": -0.34, "HSE06-D3": -0.43, "ωB97M-V": -0.21}, {"member": "β-Si₃N₄(0001) with 6.0 NH₂ and 6.0 NH per nm²", "note": "0.7 per nm²; Br bonded to the surface's N at 2.31 Å, hydrogen-bonded; its class is unchecked against measurements", "r²SCAN+rVV10": -0.9, "rev-vdW-DF2": -0.84, "RPBE-D3": -0.88, "HSE06-D3": -0.84, "ωB97M-V": -0.52}, {"member": "hydroxylated α-Al₂O₃(0001), with 15.3 bridging OH per nm²", "note": "0.7 per nm²; Br partly bonded to the surface's O at 2.35 Å, hydrogen-bonded; its class is unchecked against measurements", "r²SCAN+rVV10": -0.78, "rev-vdW-DF2": -0.75, "RPBE-D3": -0.76, "HSE06-D3": -0.74, "ωB97M-V": -0.53}, {"member": "hydroxylated monoclinic HfO₂(-111), with 2.3 terminal OH and 2.3 bridging OH per nm²", "note": "0.8 per nm²; Br bonded to the surface's Hf at 3.20 Å, hydrogen-bonded; its class is unchecked against measurements", "r²SCAN+rVV10": -0.93, "rev-vdW-DF2": -0.83, "RPBE-D3": -0.77, "HSE06-D3": -0.92, "ωB97M-V": -0.71}], "agreement": {"margin": 0.05, "all methods": {"on_each_member's_sign": {"agree": 4, "disagree": 0}, "on_each_pair's_order": {"agree": 3, "disagree": 1, "too_close_to_tell": 2}}, "rev-vdW-DF2 against r²SCAN+rVV10": {"on_each_member's_sign": {"agree": 4, "disagree": 0}, "on_each_pair's_order": {"agree": 5, "disagree": 0, "too_close_to_tell": 1}, "mean_difference": 0.04, "mean_absolute_difference_as_percent_of_the_mean_size": 7.4, "mean_absolute_difference_in_changes_between_members_as_percent_of_their_mean_size": 23.0}, "RPBE-D3 against r²SCAN+rVV10": {"on_each_member's_sign": {"agree": 4, "disagree": 0}, "on_each_pair's_order": {"agree": 4, "disagree": 0, "too_close_to_tell": 2}, "mean_difference": 0.055, "mean_absolute_difference_as_percent_of_the_mean_size": 7.4, "mean_absolute_difference_in_changes_between_members_as_percent_of_their_mean_size": 23.0}, "HSE06-D3 against r²SCAN+rVV10": {"on_each_member's_sign": {"agree": 4, "disagree": 0}, "on_each_pair's_order": {"agree": 5, "disagree": 0, "too_close_to_tell": 1}, "mean_difference": 0.01, "mean_absolute_difference_as_percent_of_the_mean_size": 6.1, "mean_absolute_difference_in_changes_between_members_as_percent_of_their_mean_size": 23.0}, "ωB97M-V against r²SCAN+rVV10": {"on_each_member's_sign": {"agree": 4, "disagree": 0}, "on_each_pair's_order": {"agree": 4, "disagree": 0, "too_close_to_tell": 2}, "mean_difference": 0.25, "mean_absolute_difference_as_percent_of_the_mean_size": 33.7, "mean_absolute_difference_in_changes_between_members_as_percent_of_their_mean_size": 39.3}}}]}